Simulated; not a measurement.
{"film": "amorphous In–Ga–Zn oxide (In:Ga:Zn = 3:2:1)", "defect": "one added F", "series": "Added F atoms in amorphous In–Ga–Zn oxide (In:Ga:Zn = 3:2:1), from site to site", "method": "Plane-wave PAW DFT in our DFT code, at the one k-point (¼, ¼, ¼) and at the film's own fixed lattice. r²SCAN found the structures, with the middle of a smooth cutoff at 330 eV in the searches and then at 540 eV. HSE06, DD-PBE0 and HISS are single points at those structures, at 510 eV. DD-PBE0 has 1/ε∞ = 0.267 of exact exchange, by the film's calculated ε∞, and HISS is a double range-separated hybrid. An even number of electrons was relaxed without spin, and then tested for a lower magnetic state in r²SCAN, but not in the hybrids. \"HSE06, relaxed\" is no single point, but has each structure converged again in HSE06. At each charge DFT relaxed starting structures about the site. Where a first round of those gave a form of the wanted sort, with an even number of electrons, a learned potential proposed more. The lowest form of that sort was taken, which needn't be the lowest in the cell. Where hops were searched, it then settled, step by step, into any lower minimum that it reaches with its charge kept, either over less than 0.2 eV or, if that minimum is no hop away, by a way no higher than its lowest hop. The film wasn't annealed about it. Only the ion F⁻ was searched, between the film's atoms or in the place of an O that it pushes out. The first starts lay within about 3.5 Å of the chosen O, and were followed wherever they relaxed to. A hop moves the defect by over 1.5 Å, or changes which anions are bonded to each other. It keeps its charge all the way, and in r²SCAN has a barrier back of at least 0.15 eV. Ways on which the charge leaves for a band weren't aimed at, and don't count. A move of under 2.5 Å counts only if the ion both loses a metal and gains one. Changing places with an O was hardly searched. A hop may only cross the void that it's in, and leaving that can take several times as much, so the lowest doesn't show how mobile it is. A hop's barrier is r²SCAN's highest saddle over the start, with no zero-point energy or correction for images. Where it has several, those within 0.1 eV of that one were tested too, and some lower ones, as where its prefactor is large. Its rate adds the waiting time over any of them that lengthens the wait by a quarter or more in some method. An untested one may still be the slowest. A rate is along that one way, and counts no time in any minimum but the start. A hop's end may fall further. A single hop may be undone, so these aren't the activation energies of diffusion. Climbing-image nudged elastic bands (NEBs) ran towards the likeliest neighbouring minima. A saddle was sought at each hump, and any that converged was relaxed down both sides, until saddles, or NEBs with no hump, joined the two ends, or a few rounds had run. The lowest hops found are given, with each sort of end in turn. Rates are from harmonic transition-state theory with quantum modes and no thermal expansion, times Skodje and Truhlar's tunnelling factor for a parabolic barrier. A prefactor is one saddle's rate divided by exp(−barrier/kT), so it includes the zero-point energy, which the barrier leaves out. Every method's rate has r²SCAN's prefactor, in which any other mode within 15 cm⁻¹ of zero counts as 15. The modes are the whole cell's, at the lower cutoff. Structures and charges are r²SCAN's. A way that was still unjoined after a few rounds of NEBs was dropped, unless those put it under every joined hop, in which case more were run. In, Ga and Zn count as bonded to O, F or N within 2.65, 2.35 and 2.5 Å, and to Cl within 0.35 more. Two anions are bonded within 2.1 Å, or 2.3 with Cl. A metal's count of O leaves out an added O₂. Its bond to O is broken or made if it passes that length by 0.15 Å on both sides.", "film's_making": "The film is modelled by 8 cubic, periodic and stoichiometric cells of 174 atoms, with no surface and no hydrogen of their own. A learned potential cooled each from a melt, at 10 K/ps from 1,900 to 700 K, at no pressure. r²SCAN relaxed the cells to zero pressure, though a cube keeps a shear stress of about 1 GPa, and aged them: it put a vacancy (neutral, and +2) or a proton at each O, or a hydride beside each metal atom, relaxed, undid that and relaxed again, and kept any form that was over 0.04 eV lower with no O–O or metal–metal bond. A wider search can still find lower ones. A sputtered or ALD film isn't made so, and its structure may differ.", "known_errors": "At 14 sites of seven such defects in two compositions, r²SCAN's search was repeated with about twice the starts and paths. Two, of F and Cl in an O's place, found lower starts and hadn't ended. Of the others' 14 lowest barriers, eight stayed within 0.05 eV, and six fell, by 3 to 23%, so a lower hop is often missed. Converged again in cells four times as large, in r²SCAN at the lower cutoff, 13 barriers moved by 0.06 eV (root mean square; 4% of their mean), and one of them by about 20%. Another, which moves 26 atoms, didn't converge there. At the same structures, 94 r²SCAN barriers, none of them O₂'s, differed in VASP by 0.05 eV (root mean square; 4% of their mean), and the oxide ion's by 9%. Against the RPA at the same structures, 131 barriers of F, Cl, N₂ and the oxide ion differed by 8% in r²SCAN, 4% in HSE06, 5% in DD-PBE0 and 14% in HISS (root mean squares, over their mean of 1.3 eV). These defects' prefactors weren't tested, and nor was the harmonic approximation.", "lab_check": "We know of no measured barrier or rate that is surely this defect's, so these values are unchecked.", "cell": {"atoms": "In36 Ga24 Zn12 O102", "side_Å": 13.07, "film's_density_g/cm³": 6.15}, "site": "cell 7, site 76, an O that was chosen at random, apart from its cell's others", "charges": [{"charge": "−1", "start": {"it_is": "a fluoride ion", "its_anions": [{"atom": "F", "its_metals_(and_how_many_O_each_has)": "Ga at 2.00 Å (4 O), In at 2.30 Å (5 O), In at 2.51 Å (4 O)", "Bader_charge_e": -0.8}]}, "search": "21 relaxations at neighbouring places, 26 NEBs and 34 saddles, some of which may be the same", "hops": [{"hop": "F moves to another place", "its_move_Å": 2.95, "its_metals": {"kept": "In", "lost": "InGa", "gained": "InGa"}, "saddles_on_the_way": 1, "film's_change": {"furthest_move": "F by 2.95 Å", "move_over_0.5_Å": "1 F and 1 O", "bonds_broken": "2 In–O", "bonds_made": "1 In–O"}, "saddle": {"its_unstable_mode_moves_most": "F", "its_anions": [{"atom": "F", "its_metals_(and_how_many_O_each_has)": "In at 2.19 Å (5 O), In at 2.32 Å (4 O)", "Bader_charge_e": -0.81}], "atoms_within_3.5_Å_of_the_moving_F_xyz": "F 0.00 0.00 0.00; In -2.04 -0.59 0.52; In 0.56 2.03 -0.99; O -1.20 2.26 -0.02; O 1.69 -2.02 0.15; O -1.03 -0.45 2.40; Ga 2.63 -0.44 -0.04; O 2.20 0.77 -1.32; In 0.88 -1.55 2.01; O -1.56 -2.21 -0.88; In -1.13 1.99 2.13; O 0.91 2.10 2.28; O 2.83 -0.15 1.83", "imaginary_wavenumber_cm⁻¹": 64}, "end": {"it_is": "a fluoride ion", "its_anions": [{"atom": "F", "its_metals_(and_how_many_O_each_has)": "Ga at 2.04 Å (4 O), In at 2.28 Å (4 O), In at 2.55 Å (4 O)", "Bader_charge_e": -0.82}]}, "end_over_the_start_eV": {"r²SCAN": 0.33, "HSE06": 0.37, "DD-PBE0": 0.37, "HISS": 0.43, "HSE06, relaxed": 0.37}, "barrier_eV": {"r²SCAN": 0.53, "HSE06": 0.59, "DD-PBE0": 0.59, "HISS": 0.63, "HSE06, relaxed": 0.59}, "barrier's_range_across_methods": {"eV": 0.1, "percent_of_their_mean": 17}, "zero-point_change_eV": -0.01, "rates": {"100 °C": {"prefactor_THz": 3.7, "log10_of_the_rate_per_second": {"r²SCAN": 5.4, "HSE06": 4.6, "DD-PBE0": 4.6, "HISS": 4.1, "HSE06, relaxed": 4.6}, "range_in_decades": 1.4}, "250 °C": {"prefactor_THz": 3.7, "log10_of_the_rate_per_second": {"r²SCAN": 7.5, "HSE06": 6.9, "DD-PBE0": 6.9, "HISS": 6.5, "HSE06, relaxed": 6.9}, "range_in_decades": 1.0}, "400 °C": {"prefactor_THz": 3.7, "log10_of_the_rate_per_second": {"r²SCAN": 8.6, "HSE06": 8.2, "DD-PBE0": 8.2, "HISS": 7.8, "HSE06, relaxed": 8.2}, "range_in_decades": 0.8}}}, {"hop": "F moves to another place", "its_move_Å": 3.68, "its_metals": {"kept": "In", "lost": "InGa", "gained": "In2"}, "saddles_on_the_way": 2, "film's_change": {"furthest_move": "F by 3.68 Å", "move_over_0.5_Å": "1 F and 1 O", "bonds_broken": "2 In–O"}, "saddle": {"its_unstable_mode_moves_most": "O", "its_anions": [{"atom": "F", "its_metals_(and_how_many_O_each_has)": "In at 2.15 Å (4 O), In at 2.30 Å (6 O)", "Bader_charge_e": -0.79}], "moving_O's_metals": "In at 2.07 Å (6 O), In at 2.07 Å (4 O), In at 2.29 Å (6 O), In at 2.60 Å (6 O)", "atoms_within_3.5_Å_of_the_moving_O_xyz": "O 0.00 0.00 0.00; In -1.14 -1.65 0.50; In 1.41 1.16 -0.98; In -0.14 0.89 2.11; F -0.11 2.43 -0.15; In -2.17 1.40 -0.31; O -2.15 0.43 1.59; O -0.11 -1.48 2.43; O -2.72 -0.91 -0.76; O 1.89 1.09 2.26; O 2.95 -0.25 -1.24; O -0.61 -3.23 -0.87", "imaginary_wavenumber_cm⁻¹": 80}, "end": {"it_is": "a fluoride ion", "its_anions": [{"atom": "F", "its_metals_(and_how_many_O_each_has)": "In at 2.15 Å (4 O), In at 2.26 Å (5 O), In at 2.52 Å (6 O)", "Bader_charge_e": -0.8}]}, "end_over_the_start_eV": {"r²SCAN": 0.56, "HSE06": 0.57, "DD-PBE0": 0.57, "HISS": 0.57, "HSE06, relaxed": 0.55}, "barrier_eV": {"r²SCAN": 0.86, "HSE06": 0.94, "DD-PBE0": 0.95, "HISS": 1.05, "HSE06, relaxed": 0.94}, "barrier's_range_across_methods": {"eV": 0.2, "percent_of_their_mean": 21}, "zero-point_change_eV": -0.02, "rates": {"100 °C": {"prefactor_THz": 21.0, "log10_of_the_rate_per_second": {"r²SCAN": 1.8, "HSE06": 0.6, "DD-PBE0": 0.4, "HISS": -0.9, "HSE06, relaxed": 0.7}, "range_in_decades": 2.6}, "250 °C": {"prefactor_THz": 20.0, "log10_of_the_rate_per_second": {"r²SCAN": 5.1, "HSE06": 4.2, "DD-PBE0": 4.1, "HISS": 3.2, "HSE06, relaxed": 4.3}, "range_in_decades": 1.9}, "400 °C": {"prefactor_THz": 19.0, "log10_of_the_rate_per_second": {"r²SCAN": 6.9, "HSE06": 6.2, "DD-PBE0": 6.2, "HISS": 5.4, "HSE06, relaxed": 6.3}, "range_in_decades": 1.5}}}], "barriers_of_the_other_hops_that_were_found,_in_r²SCAN_at_the_lower_cutoff_eV": [1.8, 2.29]}], "note_on_the_runs": "A run of rough relaxations has up to four, with the time of all and the steps of the longest.", "run_times": ["rough r²SCAN relaxations of a search, in our DFT code, 6 runs (175 atoms): 540 to 995 s each on 4 vCPUs (AMD EPYC, Intel Xeon).", "rough r²SCAN bands, with their saddles and descents, in our DFT code, 26 runs (175 atoms): 499 to 9,015 s each on 4 vCPUs (AMD EPYC, AMD EPYC 9755, Intel Xeon).", "r²SCAN saddle search and single point, in our DFT code, 2 runs (175 atoms): 314 to 390 s each on 8 vCPUs (AMD EPYC 9755).", "single points in HSE06, DD-PBE0, HISS, with the search for lower states, in our DFT code, 4 runs (175 atoms): 41 to 70 s each on one H100.", "HSE06 saddle search and single point, in our DFT code, 2 runs (175 atoms): 32 to 36 s each on one H100.", "r²SCAN relaxation and single point, in our DFT code, 2 runs (175 atoms): 186 to 329 s each on 8 vCPUs (AMD EPYC, AMD EPYC 9755).", "HSE06 relaxation and single point, in our DFT code, 2 runs (175 atoms): 23 to 32 s each on one H100.", "the whole cell's rough r²SCAN force constants, by finite differences, in our DFT code, 3 runs (175 atoms): 217 to 250 s each on one H100."]}